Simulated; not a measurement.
{"series": "Diffusion of Au along the Σ9 (221)[1-10] symmetric tilt boundary of metals", "what_changes": "the host", "about": "These values are gathered from the members' own records, and the series may have further members that aren't given here. A pair of members is compared in the methods that have both. The methods disagree on it if two put it in opposite orders, each by more than any stated margin, and it's otherwise too close to tell if one is within that margin. Signs are counted likewise. A percentage is null where the mean size is within the margin. Agreement between methods doesn't show that they're right.", "quantities": [{"quantity": "activation energy in the easiest direction, in eV", "methods_and_checks": [{"for": ["Ni (fcc)"], "about": "Each activation energy counts from the lowest state in its own cell, so a boundary that binds the mover can have a higher one than the crystal and still carry more. H, B, C, N and O were made to travel only as interstitials. This sort missed its lab check, of activation energies in metals. Differences between guests in one metal were off by 0.41 eV, or 148% of their measured size. Differences between metals' self-diffusion were off by 0.50 eV, or 54% of their measured size. Most guests' measurements are of the triple product, which includes segregation, and were compared with the route's top over the guest in the perfect crystal. The median of three of our higher-energy boundaries stood for a polycrystal. Each was taken in its easiest direction, though a real polycrystal needs the harder ones too."}, {"for": ["Cu (fcc)"], "about": "r²SCAN forms and saddles in the DFT code, from a learned potential's search, with the other methods as single points on those structures, scaled to their own lattices. They're at 0 K, with one defect in a small periodic cell. Each activation energy counts from the lowest state in its own cell, so a boundary that binds the mover can have a higher one than the crystal and still carry more. H, B, C, N and O were made to travel only as interstitials. This sort missed its lab check, of activation energies in metals. Differences between guests in one metal were off by 0.41 eV, or 148% of their measured size. Differences between metals' self-diffusion were off by 0.50 eV, or 54% of their measured size. Most guests' measurements are of the triple product, which includes segregation, and were compared with the route's top over the guest in the perfect crystal. The median of three of our higher-energy boundaries stood for a polycrystal. Each was taken in its easiest direction, though a real polycrystal needs the harder ones too."}], "members": [{"member": "Ni (fcc)"}, {"member": "Cu (fcc)", "note": "For Au in place of Cu, with one Cu vacancy, at the boundary: its highest hop along [1-10] moves 4 atoms at once, by 7.1 Å in all, in a cell only 9.1 Å wide, so its barrier may depend on that width.", "r²SCAN": 0.95, "PBEsol": 1.02, "RPBE": 0.83}]}, {"quantity": "segregation energy of the lowest state, in eV (negative where it's bound)", "methods_and_checks": [{"for": ["Ni (fcc)"], "about": "Each activation energy counts from the lowest state in its own cell, so a boundary that binds the mover can have a higher one than the crystal and still carry more. H, B, C, N and O were made to travel only as interstitials. This sort missed its lab check, of activation energies in metals. Differences between guests in one metal were off by 0.41 eV, or 148% of their measured size. Differences between metals' self-diffusion were off by 0.50 eV, or 54% of their measured size. Most guests' measurements are of the triple product, which includes segregation, and were compared with the route's top over the guest in the perfect crystal. The median of three of our higher-energy boundaries stood for a polycrystal. Each was taken in its easiest direction, though a real polycrystal needs the harder ones too."}, {"for": ["Cu (fcc)"], "about": "r²SCAN forms and saddles in the DFT code, from a learned potential's search, with the other methods as single points on those structures, scaled to their own lattices. They're at 0 K, with one defect in a small periodic cell. Each activation energy counts from the lowest state in its own cell, so a boundary that binds the mover can have a higher one than the crystal and still carry more. H, B, C, N and O were made to travel only as interstitials. This sort missed its lab check, of activation energies in metals. Differences between guests in one metal were off by 0.41 eV, or 148% of their measured size. Differences between metals' self-diffusion were off by 0.50 eV, or 54% of their measured size. Most guests' measurements are of the triple product, which includes segregation, and were compared with the route's top over the guest in the perfect crystal. The median of three of our higher-energy boundaries stood for a polycrystal. Each was taken in its easiest direction, though a real polycrystal needs the harder ones too."}], "members": [{"member": "Ni (fcc)"}, {"member": "Cu (fcc)", "note": "For Au in place of Cu, with one Cu vacancy, at the boundary: its highest hop along [1-10] moves 4 atoms at once, by 7.1 Å in all, in a cell only 9.1 Å wide, so its barrier may depend on that width.", "r²SCAN": -0.23, "PBEsol": -0.22, "RPBE": -0.17}]}, {"quantity": "activation energy in the easiest direction less the perfect crystal's, in eV", "methods_and_checks": [{"for": ["Ni (fcc)"], "about": "Each activation energy counts from the lowest state in its own cell, so a boundary that binds the mover can have a higher one than the crystal and still carry more. H, B, C, N and O were made to travel only as interstitials. This sort missed its lab check, of activation energies in metals. Differences between guests in one metal were off by 0.41 eV, or 148% of their measured size. Differences between metals' self-diffusion were off by 0.50 eV, or 54% of their measured size. Most guests' measurements are of the triple product, which includes segregation, and were compared with the route's top over the guest in the perfect crystal. The median of three of our higher-energy boundaries stood for a polycrystal. Each was taken in its easiest direction, though a real polycrystal needs the harder ones too."}, {"for": ["Cu (fcc)"], "about": "r²SCAN forms and saddles in the DFT code, from a learned potential's search, with the other methods as single points on those structures, scaled to their own lattices. They're at 0 K, with one defect in a small periodic cell. Each activation energy counts from the lowest state in its own cell, so a boundary that binds the mover can have a higher one than the crystal and still carry more. H, B, C, N and O were made to travel only as interstitials. This sort missed its lab check, of activation energies in metals. Differences between guests in one metal were off by 0.41 eV, or 148% of their measured size. Differences between metals' self-diffusion were off by 0.50 eV, or 54% of their measured size. Most guests' measurements are of the triple product, which includes segregation, and were compared with the route's top over the guest in the perfect crystal. The median of three of our higher-energy boundaries stood for a polycrystal. Each was taken in its easiest direction, though a real polycrystal needs the harder ones too."}], "members": [{"member": "Ni (fcc)"}, {"member": "Cu (fcc)", "note": "For Au in place of Cu, with one Cu vacancy, at the boundary: its highest hop along [1-10] moves 4 atoms at once, by 7.1 Å in all, in a cell only 9.1 Å wide, so its barrier may depend on that width.", "r²SCAN": -0.85, "PBEsol": -0.91, "RPBE": -0.74}]}, {"quantity": "activation energy of that mover's dilute flux in the easiest direction less the perfect crystal's, in eV (with the segregation energy counted)", "methods_and_checks": [{"for": ["Ni (fcc)"], "about": "Each activation energy counts from the lowest state in its own cell, so a boundary that binds the mover can have a higher one than the crystal and still carry more. H, B, C, N and O were made to travel only as interstitials. This sort missed its lab check, of activation energies in metals. Differences between guests in one metal were off by 0.41 eV, or 148% of their measured size. Differences between metals' self-diffusion were off by 0.50 eV, or 54% of their measured size. Most guests' measurements are of the triple product, which includes segregation, and were compared with the route's top over the guest in the perfect crystal. The median of three of our higher-energy boundaries stood for a polycrystal. Each was taken in its easiest direction, though a real polycrystal needs the harder ones too."}, {"for": ["Cu (fcc)"], "about": "r²SCAN forms and saddles in the DFT code, from a learned potential's search, with the other methods as single points on those structures, scaled to their own lattices. They're at 0 K, with one defect in a small periodic cell. Each activation energy counts from the lowest state in its own cell, so a boundary that binds the mover can have a higher one than the crystal and still carry more. H, B, C, N and O were made to travel only as interstitials. This sort missed its lab check, of activation energies in metals. Differences between guests in one metal were off by 0.41 eV, or 148% of their measured size. Differences between metals' self-diffusion were off by 0.50 eV, or 54% of their measured size. Most guests' measurements are of the triple product, which includes segregation, and were compared with the route's top over the guest in the perfect crystal. The median of three of our higher-energy boundaries stood for a polycrystal. Each was taken in its easiest direction, though a real polycrystal needs the harder ones too."}], "members": [{"member": "Ni (fcc)"}, {"member": "Cu (fcc)", "note": "For Au in place of Cu, with one Cu vacancy, at the boundary: its highest hop along [1-10] moves 4 atoms at once, by 7.1 Å in all, in a cell only 9.1 Å wide, so its barrier may depend on that width.", "r²SCAN": -1.08, "PBEsol": -1.13, "RPBE": -0.91}]}]}